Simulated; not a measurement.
{"property": "segregation of a dopant, solute or vacancy to a planar fault", "host": "Al3Sc", "host_structure": "L1₂", "fault": "superlattice intrinsic stacking fault on (1 1 1), with a shift of 1/3[-1 -1 2]", "guest": "Co on a site of Sc", "series": ["Guests on sites of Sc at the superlattice intrinsic stacking fault on (1 1 1), with a shift of 1/3[-1 -1 2] in L1₂ Al3Sc"], "definition": "A segregation energy is that of the cell with the guest at a site, less that with it at the reference, 10.6 Å from the fault's middle. A negative one means that the fault binds the guest.", "method": "r²SCAN, with plane waves and PAW, in a fixed periodic cell of 120 sites, in which the faults lie 24 Å apart and the guest 10.0 Å from its images. The learned potential PET-MAD, which knows no charge, relaxed 15 starts, with the guest or its neighbours pushed off each site. r²SCAN relaxed every atom, from each ideal site and from a form off it, keeping each start's symmetry. The plane waves faded out smoothly about a cutoff of 510 eV, with Gaussian smearing of 0.2 eV, and energies are taken to zero width. It was relaxed on 3×3×1 k-points, and its energy is on 7×7×2. The DFT code's search for lower electronic states ran on each final structure, on the coarser mesh, and included magnetic ones. PBEsol and RPBE repeated the main sites as single points on r²SCAN's structures, at 390 and 390 eV. The structures were scaled by 0.996 for PBEsol and 1.013 for RPBE, which brings the pure host to that functional's own volume. There is no spin–orbit coupling, and no vibration or temperature. Neighbours are listed out to 3.53 Å, or to 1.22 times the nearest one's distance if that is more. The ideal sites, and any forms of the potential's, were relaxed both from a moment of 2 μB on the guest and from none.", "known_errors": "These segregation energies haven't been checked against measurements. Wider or longer cells, or denser k-meshes, moved the energies of ten substitutional solutes in nonmagnetic elemental metals by 0.005 eV (5%) on average, and at most by 0.02. Larger cells weren't tried in compounds. A search with three times the starts and no symmetry changed one of 13 cases drawn at random, none of them an interstitial, by over 0.01 eV. That was Ni in TiN, by 0.06, which can leave its site in several directions. A metal's expansion is an estimate, corrected by the finer mesh's stress and a guessed stiffness, and can differ by 0.05 Å from its relaxed structure's.", "doubts": ["Some of these results are doubtful; see the notes after them."], "segregation_energy_on_the_site_nearest_the_fault's_middle_eV": {"r2SCAN": -0.455, "PBEsol": -0.381, "RPBE": -0.337}, "agreement": "The methods agree on the sign. They span 0.118, or 30% of their mean size.", "sites": [{"height_ang": 1.14, "segregation_energy_eV": {"r2SCAN": -0.455, "PBEsol": -0.381, "RPBE": -0.337}, "r2SCAN": {"without_the_guest": {"neighbours_ang": "9 Al at 2.891, 3 Al at 2.910", "bader_charge_e": 1.28}, "neighbours_ang": "2 Al at 2.426, 2 Al at 2.509, 2 Al at 2.799, 2 Al at 2.842, 1 Al at 2.916, 2 Al at 3.336, 1 Al at 3.359, 1 Sc at 3.512", "move_off_the_site_ang": 0.63, "bader_charge_e": -1.95, "moment_muB": 1.16, "segregation_on_the_coarser_mesh_eV": -0.463}}, {"height_ang": 3.5, "segregation_energy_eV": {"r2SCAN": -0.36, "PBEsol": -0.356, "RPBE": -0.325}, "r2SCAN": {"without_the_guest": {"neighbours_ang": "9 Al at 2.891, 3 Al at 2.919", "bader_charge_e": 1.26}, "neighbours_ang": "2 Al at 2.397, 2 Al at 2.469, 1 Al at 2.708, 2 Al at 2.822, 1 Al at 2.908, 2 Al at 3.263, 2 Al at 3.376, 1 Sc at 3.454", "move_off_the_site_ang": 0.68, "bader_charge_e": -2.34, "segregation_on_the_coarser_mesh_eV": -0.369}}, {"height_ang": 5.85, "segregation_energy_eV": {"r2SCAN": -0.037}, "r2SCAN": {"without_the_guest": {"neighbours_ang": "3 Al at 2.881, 6 Al at 2.890, 3 Al at 2.902", "bader_charge_e": 1.26}, "neighbours_ang": "2 Al at 2.404, 1 Al at 2.484, 2 Al at 2.713, 2 Al at 2.835, 2 Al at 2.953, 1 Al at 3.239, 2 Al at 3.360", "move_off_the_site_ang": 0.59, "bader_charge_e": -1.72, "moment_muB": 1.07, "segregation_on_the_coarser_mesh_eV": -0.04}}, {"height_ang": 8.22, "segregation_energy_eV": {"r2SCAN": -0.038}, "r2SCAN": {"without_the_guest": {"neighbours_ang": "12 Al at 2.891", "bader_charge_e": 1.26}, "neighbours_ang": "2 Al at 2.416, 2 Al at 2.450, 1 Al at 2.767, 2 Al at 2.830, 1 Al at 2.855, 2 Al at 3.303, 2 Al at 3.343, 1 Sc at 3.466", "move_off_the_site_ang": 0.67, "bader_charge_e": -2.26, "moment_muB": 0.53, "segregation_on_the_coarser_mesh_eV": -0.022}}, {"height_ang": 10.58, "role": "the reference", "stands_at_eV": 0.0, "r2SCAN": {"without_the_guest": {"neighbours_ang": "12 Al at 2.891", "bader_charge_e": 1.26}, "neighbours_ang": "1 Al at 2.397, 1 Al at 2.405, 1 Al at 2.440, 1 Al at 2.450, 1 Al at 2.755, 1 Al at 2.819, 1 Al at 2.848, 1 Al at 2.873, 1 Al at 3.316, 1 Al at 3.325, 1 Al at 3.368, 1 Al at 3.387, 1 Sc at 3.433", "move_off_the_site_ang": 0.7, "bader_charge_e": -2.32, "moment_muB": 0.52}}], "change_in_the_fault's_energy_for_each_percent_of_those_sites_mJ_per_m2": {"about": "It's an estimate for dilute guests spread at random, with no segregation. One part sums the energies on the 6 atomic planes of Sc nearest the fault, and is uncertain by about 1.3, from the reference alone. The other is from the fault's own stress, as each per cent changes the lattice by −0.038%, taken as alike along all axes.", "r2SCAN": -8.0, "its_parts": {"from_the_sites": -9.4, "from_the_lattice": 1.4}}, "relaxation_volume_at_the_reference_from_the_cell's_pressure_r2SCAN_ang3": -7.7, "clean_fault_r2SCAN": {"energy_mJ_per_m2": 224, "expansion_along_the_normal_ang": -0.08, "volume_for_each_site_ang3": 17.03}, "perfect_crystal_r2SCAN": {"space_group": "Pm-3m (221)", "unstrained_cell_to_which_the_indices_refer": {"a_ang": 4.087, "b_ang": 4.087, "c_ang": 4.087, "alpha": 90.0, "beta": 90.0, "gamma": 90.0}, "bulk_modulus_at_fixed_shape_and_sites_GPa": 94}, "structures_r2SCAN": {"about": "The atoms are those nearest the guest, in Å from it, with z along the fault's normal.", "cell_ang": [[8.669, -5.005, 0.0], [0.0, 10.01, 0.0], [-2.89, -1.668, 23.551]], "at_a_height_of_1.14_ang": ["Co 0.000 0.000 0.000", "Al 2.393 -0.327 -0.231", "Al 0.913 2.235 -0.231", "Al 0.933 -1.098 2.054", "Al -0.485 1.357 2.054", "Al 0.903 -2.638 -0.236", "Al -1.833 2.101 -0.236", "Al 0.895 -1.094 -2.466", "Al -0.500 1.322 -2.466", "Al -1.865 -1.077 1.966", "Al -1.945 -2.698 -0.254", "Al -3.309 -0.336 -0.254", "Al -1.935 -1.117 -2.508", "Sc 2.434 1.405 2.105", "Sc 2.438 1.408 -2.578", "Sc -0.497 -3.667 2.098", "Sc -3.425 1.403 2.098", "Al 3.847 -1.102 2.085", "Al 0.970 3.883 2.085", "Sc -0.509 -3.697 -2.575", "Sc -3.457 1.408 -2.575", "Al 3.951 2.281 -0.248", "Al 0.954 0.551 4.435", "Al 3.710 -2.720 -0.241", "Al -0.501 4.573 -0.241", "Al 3.715 -1.143 -2.568", "Al 0.868 3.789 -2.568", "Al -1.940 3.859 2.072", "Al 2.372 -3.610 2.072", "Al -1.930 0.548 4.420"], "at_the_reference": ["Co 0.000 0.000 0.000", "Al 0.436 1.394 1.900", "Al -1.000 -1.095 1.893", "Al -0.974 2.194 -0.440", "Al -2.394 -0.275 -0.442", "Al 1.811 -1.059 1.786", "Al 1.823 2.103 -0.447", "Al -0.921 -2.657 -0.451", "Al -0.906 0.505 -2.679", "Al 3.270 -0.293 -0.468", "Al 1.873 -2.707 -0.470", "Al 1.879 0.510 -2.748", "Al 0.483 -1.911 -2.754", "Sc -2.478 1.414 1.909", "Sc 3.361 1.409 1.912", "Sc 0.448 -3.637 1.909", "Sc 0.467 3.090 -2.812", "Sc -2.458 -1.975 -2.814", "Al -1.011 0.568 4.266", "Al -1.005 3.898 1.904", "Al -3.892 -1.102 1.904", "Al -3.881 2.226 -0.460", "Al 1.881 0.561 4.242", "Al 0.440 -1.933 4.243", "Al -2.433 -3.599 1.891", "Al -2.404 3.035 -2.793", "Al 0.461 4.730 -0.451", "Al -3.847 0.538 -2.791", "Sc 3.392 -1.975 -2.825", "Al 3.316 -3.590 1.884"]}, "notes_on_the_results": {"doubts": ["The two farthest sites differ by 0.038 eV, or 8% of the largest energy near the fault, so the reference is that uncertain.", "The guest's moment differs by over 1 μB between sites, so their energies are of unlike magnetic states.", "The guest lies 0.7 Å off its site at the reference, and not every direction was tried at each site. ", "In PBEsol the largest moments at the main sites are 0, 0 and 0 μB, unlike r²SCAN's, so its energies are of another magnetic state.", "In RPBE the largest moments at the main sites are 0, 0 and 0 μB, unlike r²SCAN's, so its energies are of another magnetic state."]}, "run_times": ["r²SCAN relaxation of the perfect crystal, in the DFT code (4 atoms): 14 s on 8 vCPUs (AMD EPYC).", "a search of a boundary's structures on the learned potential PET-MAD (40 atoms): 38 s on 16 vCPUs (Intel Xeon).", "r²SCAN relaxation of a fault, with single points of it and of the perfect crystal, in the DFT code (40 atoms): 290 s on 16 vCPUs (AMD EPYC).", "a search of a guest's sites and forms on the learned potential PET-MAD (120 atoms): 70 s on 16 vCPUs (AMD EPYC).", "r²SCAN runs of the wide cell without a guest, in the DFT code, 2 runs (120 atoms): 127 to 391 s each on 16 vCPUs (AMD EPYC, Intel Xeon).", "r²SCAN relaxation and single point of a guest at one site, in the DFT code, 16 runs (120 atoms): 895 to 3,483 s each on 16 vCPUs (AMD EPYC, Intel Xeon).", "r²SCAN relaxation and single point of a guest at one site, in the DFT code, 4 runs (120 atoms): 2,040 to 2,808 s each on 32 vCPUs (AMD EPYC 9755, Intel Xeon).", "PBEsol search for the perfect crystal's volume, in the DFT code (4 atoms): 5 s on 8 vCPUs (AMD EPYC).", "PBEsol single points on r²SCAN's structures, in the DFT code, 3 runs (120 atoms): 242 to 617 s each on 16 vCPUs (AMD EPYC, Intel Xeon).", "RPBE search for the perfect crystal's volume, in the DFT code (4 atoms): 6 s on 8 vCPUs (AMD EPYC).", "RPBE single points on r²SCAN's structures, in the DFT code, 3 runs (120 atoms): 438 to 605 s each on 16 vCPUs (AMD EPYC, Intel Xeon)."]}